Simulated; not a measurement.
{"series": "Wet etching by water, helped by ethylenediamine, with 3 further water molecules: Si–OSi(OH)₃, with OH or F on the centre", "what_changes": "the number of F groups on the centre", "about": "These values are gathered from the members' own records, and the series may have further members that aren't given here. A pair of members is compared in the methods that have both. The methods disagree on it if two put it in opposite orders, each by more than any stated margin, and it's otherwise too close to tell if one is within that margin. Signs are counted likewise. A percentage is null where the mean size is within the margin. Agreement between methods doesn't show that they're right.", "quantities": [{"quantity": "the free-energy barrier at 25 °C, in kJ/mol, as the largest rise from the separate reactants, their complex or an intermediate", "methods_and_checks": ["Each cluster is a free molecule, whose name gives the bond that breaks after a dash, or as atoms 1 and 2 of its SMILES, and one step's rate isn't a film's etch rate. The functionals' values are def2-TZVPD single points by PySCF 2.15.1, in SMD water unless another continuum is named, on B3LYP-D4's structures, which a learned potential proposed, and with B3LYP-D4's vibrations. Any CCSD(T) is Psi4 1.11's DLPNO, with MP2's correction to the basis limit and ωB97M-V's solvation. The separate reactants are the cluster alone, and the etchant with its waters, each at 1 mol/L but for water, which is pure. Every method's barrier is along the path whose top is the lowest found by ωB97M-V, though it may start from a minimum beside that path, and every method's highest free energy is on that same path, which needn't be the lowest by the other methods. These calculations missed their check against measurements. ωB97M-V's barriers are 13 kJ/mol (17%) off on average for molecules in water, and order 49 of 53 clearly different pairs rightly, but its differences are about as far off as the measured ones are large. Against films' etch rates it's 27 kJ/mol (30%) off for Si, Ge and their compounds, and 44 (54%) too low for metals' oxides. It orders only 24 of 35 clear pairs of films rightly, and wrongly makes nitride faster than silica in dilute HF, and Ge slower than Si in H₂O₂.", "Water's own path also runs in such a bath, so a barrier above water's doesn't mean that this etchant slows the step."], "members": [{"member": "Si(OH)₃–OSi(OH)₃", "note": "Associative.", "ωB97M-V": 40.2, "PBE0-D3(BJ)": 52.9, "r²SCAN-D4": 49.2, "LC-ωPBE-D3(BJ)": 45.5, "ωB97M-V in C-PCM": 43.4}, {"member": "Si(OH)₂F–OSi(OH)₃", "note": "Associative.", "ωB97M-V": 37.4, "PBE0-D3(BJ)": 53.5, "r²SCAN-D4": 48.3, "LC-ωPBE-D3(BJ)": 45.8, "ωB97M-V in C-PCM": 31.1}, {"member": "SiF₃–OSi(OH)₃", "note": "Associative.", "ωB97M-V": 38.9, "PBE0-D3(BJ)": 47.0, "r²SCAN-D4": 42.5, "LC-ωPBE-D3(BJ)": 41.1, "ωB97M-V in C-PCM": 41.7}], "agreement": {"margin": 4.0, "all methods": {"on_each_member's_sign": {"agree": 3, "disagree": 0}, "on_each_pair's_order": {"agree": 0, "disagree": 1, "too_close_to_tell": 2}}, "PBE0-D3(BJ) against ωB97M-V": {"on_each_member's_sign": {"agree": 3, "disagree": 0}, "on_each_pair's_order": {"agree": 0, "disagree": 0, "too_close_to_tell": 3}, "mean_difference": 12.3, "mean_absolute_difference_as_percent_of_the_mean_size": 31.7, "mean_absolute_difference_in_changes_between_members_as_percent_of_their_mean_size": null}, "r²SCAN-D4 against ωB97M-V": {"on_each_member's_sign": {"agree": 3, "disagree": 0}, "on_each_pair's_order": {"agree": 0, "disagree": 0, "too_close_to_tell": 3}, "mean_difference": 7.83, "mean_absolute_difference_as_percent_of_the_mean_size": 20.2, "mean_absolute_difference_in_changes_between_members_as_percent_of_their_mean_size": null}, "LC-ωPBE-D3(BJ) against ωB97M-V": {"on_each_member's_sign": {"agree": 3, "disagree": 0}, "on_each_pair's_order": {"agree": 0, "disagree": 0, "too_close_to_tell": 3}, "mean_difference": 5.3, "mean_absolute_difference_as_percent_of_the_mean_size": 13.6, "mean_absolute_difference_in_changes_between_members_as_percent_of_their_mean_size": null}, "ωB97M-V in C-PCM against ωB97M-V": {"on_each_member's_sign": {"agree": 3, "disagree": 0}, "on_each_pair's_order": {"agree": 0, "disagree": 0, "too_close_to_tell": 3}, "mean_difference": -0.1, "mean_absolute_difference_as_percent_of_the_mean_size": 10.6, "mean_absolute_difference_in_changes_between_members_as_percent_of_their_mean_size": null}}}, {"quantity": "the path's highest free energy above the separate reactants at 25 °C, in kJ/mol", "methods_and_checks": ["Each cluster is a free molecule, whose name gives the bond that breaks after a dash, or as atoms 1 and 2 of its SMILES, and one step's rate isn't a film's etch rate. The functionals' values are def2-TZVPD single points by PySCF 2.15.1, in SMD water unless another continuum is named, on B3LYP-D4's structures, which a learned potential proposed, and with B3LYP-D4's vibrations. Any CCSD(T) is Psi4 1.11's DLPNO, with MP2's correction to the basis limit and ωB97M-V's solvation. The separate reactants are the cluster alone, and the etchant with its waters, each at 1 mol/L but for water, which is pure. Every method's barrier is along the path whose top is the lowest found by ωB97M-V, though it may start from a minimum beside that path, and every method's highest free energy is on that same path, which needn't be the lowest by the other methods. These calculations missed their check against measurements. ωB97M-V's barriers are 13 kJ/mol (17%) off on average for molecules in water, and order 49 of 53 clearly different pairs rightly, but its differences are about as far off as the measured ones are large. Against films' etch rates it's 27 kJ/mol (30%) off for Si, Ge and their compounds, and 44 (54%) too low for metals' oxides. It orders only 24 of 35 clear pairs of films rightly, and wrongly makes nitride faster than silica in dilute HF, and Ge slower than Si in H₂O₂.", "Water's own path also runs in such a bath, so a barrier above water's doesn't mean that this etchant slows the step."], "members": [{"member": "Si(OH)₃–OSi(OH)₃", "ωB97M-V": 40.2, "PBE0-D3(BJ)": 38.9, "r²SCAN-D4": 32.0, "LC-ωPBE-D3(BJ)": 41.0, "ωB97M-V in C-PCM": 43.4}, {"member": "Si(OH)₂F–OSi(OH)₃", "ωB97M-V": 21.2, "PBE0-D3(BJ)": 20.4, "r²SCAN-D4": 12.8, "LC-ωPBE-D3(BJ)": 21.1, "ωB97M-V in C-PCM": 22.6}, {"member": "SiF₃–OSi(OH)₃", "ωB97M-V": 4.2, "PBE0-D3(BJ)": 0.7, "r²SCAN-D4": -3.9, "LC-ωPBE-D3(BJ)": 2.4, "ωB97M-V in C-PCM": 6.9}], "agreement": {"margin": 4.0, "all methods": {"on_each_member's_sign": {"agree": 2, "disagree": 0, "too_close_to_tell": 1}, "on_each_pair's_order": {"agree": 3, "disagree": 0}}, "PBE0-D3(BJ) against ωB97M-V": {"on_each_member's_sign": {"agree": 2, "disagree": 0, "too_close_to_tell": 1}, "on_each_pair's_order": {"agree": 3, "disagree": 0}, "mean_difference": -1.87, "mean_absolute_difference_as_percent_of_the_mean_size": 8.5, "mean_absolute_difference_in_changes_between_members_as_percent_of_their_mean_size": 7.5}, "r²SCAN-D4 against ωB97M-V": {"on_each_member's_sign": {"agree": 2, "disagree": 0, "too_close_to_tell": 1}, "on_each_pair's_order": {"agree": 3, "disagree": 0}, "mean_difference": -8.23, "mean_absolute_difference_as_percent_of_the_mean_size": 37.7, "mean_absolute_difference_in_changes_between_members_as_percent_of_their_mean_size": 0.8}, "LC-ωPBE-D3(BJ) against ωB97M-V": {"on_each_member's_sign": {"agree": 2, "disagree": 0, "too_close_to_tell": 1}, "on_each_pair's_order": {"agree": 3, "disagree": 0}, "mean_difference": -0.367, "mean_absolute_difference_as_percent_of_the_mean_size": 4.1, "mean_absolute_difference_in_changes_between_members_as_percent_of_their_mean_size": 7.2}, "ωB97M-V in C-PCM against ωB97M-V": {"on_each_member's_sign": {"agree": 3, "disagree": 0}, "on_each_pair's_order": {"agree": 3, "disagree": 0}, "mean_difference": 2.43, "mean_absolute_difference_as_percent_of_the_mean_size": 11.1, "mean_absolute_difference_in_changes_between_members_as_percent_of_their_mean_size": 5.0}}}]}